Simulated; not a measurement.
{"formula": "InRhI6", "space_group": "C2", "property": "Bader charges", "method": {"name": "r²SCAN+rVV10, with Bader's analysis of the density", "program": "our DFT code", "known_error": "In our tests on over 100 crystals, our DFT code's and VASP's mean charges of an element differed by 0.01 e in the median, and by about 0.3 e at most, in perchlorates, where our DFT code's match a calculation with all the electrons."}, "notes": ["A Bader charge is not an oxidation state: in a salt it's usually smaller, and in an alloy it also counts how the atoms share the space.", "Our own script averages the atoms' charges, and gives any maximum of the density on a bond between two like atoms of a non-metal or metalloid to those atoms.", "The values leave out spin–orbit coupling.", "The remaining notes are on the crystal's structure and ground state.", "In our tests on compounds of Rh, Ir, Pd, Pt or Au with oxygen or a halogen, the gap in r²SCAN+rVV10 was typically 30 to 50% narrower than HSE06's, which may itself be too wide.", "With spin–orbit coupling a gap in r²SCAN+rVV10 is usually too narrow, so it needn't be nearer the real one than the gap without."], "structure": {"cell": {"a": 7.084, "b": 12.219, "c": 7.026, "beta": 108.83}, "sites": [["In", "2a", 0, 0, 0], ["Rh", "2a", 0, 0.6662, 0], ["I", "4c", 0.2258, 0.8206, 0.2411], ["I", "4c", 0.2311, 0.5132, 0.239], ["I", "4c", 0.2319, 0.6653, 0.7647]], "relaxed_in": "r²SCAN+rVV10", "starting_structure": "a guess, made by putting other elements into another crystal's structure, and relaxing or resizing it with learned potentials"}, "values": {"mean_charges_e": {"In": 1.19, "Rh": 0.33, "I": -0.25}, "mean_basin_volumes_Å3": {"In": 17.6, "Rh": 16.4, "I": 42.3}}, "ground_state": {"method": "r²SCAN+rVV10", "program": "our DFT code", "energy_above_hull_meV_per_atom": 3, "magnetic_order": "none"}, "run_times": {"this_property": ["Our DFT code, r²SCAN+rVV10 single point with Bader charges (8 atoms, 135 k-points): 63 s on 4 vCPUs (Intel Xeon)."]}}